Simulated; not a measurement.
{"film": "amorphous In–Ga–Zn oxide (In:Ga:Zn = 1:1:4)", "defect": "two H in an oxygen vacancy", "series": "Pairs of H in oxygen vacancies in amorphous In–Ga–Zn oxide (In:Ga:Zn = 1:1:4), from site to site", "method": "Plane-wave PAW DFT in our DFT code, at the one k-point (¼, ¼, ¼) and at the film's own fixed lattice. r²SCAN found the structures, with the middle of a smooth cutoff at 330 eV in the searches and then at 540 eV. HSE06, DD-PBE0 and HISS are single points at those structures, at 510 eV. DD-PBE0 has 1/ε∞ = 0.272 of exact exchange, by the film's calculated ε∞, and HISS is a double range-separated hybrid. An even number of electrons was relaxed without spin, and then tested for a lower magnetic state in r²SCAN, but in the hybrids only at saddles with a narrow gap. \"HSE06, relaxed\" is no single point, but has each structure converged again in HSE06. At each charge DFT relaxed starting structures about the site, and for a full shell that stayed there a learned potential proposed more. The lowest form at the site was taken, which needn't be the lowest in the cell. Where hops were searched, it then settled, step by step, into any lower minimum that it reaches with its electrons kept, either over less than 0.2 eV or, if that minimum is no hop away, by a way no higher than its lowest hop. Values are for the settled form unless they say otherwise. At charge 0 only forms with both H on metals were searched, and others may lie lower. At +2, which was searched less widely, the pair is H₂, or one H on metal with a hydroxyl near it. A hop moves an O or H by over 1.5 Å to another site, or changes what an H is bonded to. It keeps any trapped electrons at every minimum and saddle on its way, and in r²SCAN has a barrier back of at least 0.15 eV. Its barrier is r²SCAN's highest saddle over the start, with no zero-point energy or correction for images. Where it has several, those within 0.1 eV of that one were tested too, and some lower ones, as where its prefactor is large. Its rate adds the waiting time over any of them that lengthens the wait by a quarter or more in some method. An untested one may still be the slowest. A rate is along that one way, and counts no time in any minimum but the start. A hop's end may fall further. A single hop may be undone, so these aren't the activation energies of diffusion. Climbing-image nudged elastic bands (NEBs) ran towards the likeliest neighbouring minima. A saddle was sought at each hump, and any that converged was relaxed down both sides, until saddles, or NEBs with no hump, joined the two ends, or a few rounds had run. The lowest hops found are given, with each sort of end in turn. Rates are from harmonic transition-state theory with quantum modes and no thermal expansion, times Skodje and Truhlar's tunnelling factor for a parabolic barrier. A prefactor is one saddle's rate divided by exp(−barrier/kT), so it includes the zero-point energy, which the barrier leaves out. Every method's rate has r²SCAN's prefactor, in which any other mode within 15 cm⁻¹ of zero counts as 15. The modes are the whole cell's, at the lower cutoff. Structures and charges are r²SCAN's. In, Ga and Zn count as bonded to O within 2.65, 2.35 and 2.5 Å, and to H within 2.45, 2.2 and 2.25. A bond to O is broken or made if it passes that by 0.15 Å on both sides. Coordinates are in Å from the O, the vacant site, the H or the middle of two H.", "film's_making": "The film is modelled by 6 cubic, periodic and stoichiometric cells of 156 atoms, with no surface and no hydrogen of their own. A learned potential cooled each from a melt, at 10 K/ps from 1,900 to 700 K, at no pressure. 2 more of this film's cells were dropped for beginning to crystallise. r²SCAN relaxed the cells to zero pressure, though a cube keeps a shear stress of about 1 GPa, and aged them: it put a vacancy (neutral, and +2) or a proton at each O, or a hydride beside each metal atom, relaxed, undid that and relaxed again, and kept any form that was over 0.04 eV lower with no O–O or metal–metal bond. A wider search can still find lower ones. A sputtered or ALD film isn't made so, and its structure may differ.", "known_errors": "At 34 sites r²SCAN's search was repeated with twice the effort and another seed. Of their 50 lowest barriers, 37 stayed within 0.05 eV. The rest moved by a median of 24%, and three several-fold, mostly as the defect began in another form. At the full cutoff and with opposite finite differences, 12 hops' r²SCAN prefactors moved by 0.08 of a decade (root mean square; 20%), but the harmonic approximation itself wasn't tested. Converged again in cells eight times as large, in r²SCAN at the lower cutoff, 61 barriers moved by 0.10 eV (root mean square; 12% of their mean), and most where the defect rearranges the film widely. Nine more had saddles whose filled level lay over r²SCAN's conduction edge or within 0.3 eV of it, and at least four of those ionised. Even with their electrons kept at the defect, the nine fell by 25% on average (17% in HSE06 at those structures), and two by over 75%. At the same structures, 31 r²SCAN barriers differed in VASP by 0.05 eV (root mean square; 6%). Against the RPA at the same structures, 36 barriers of defects with H were on average 12% lower in r²SCAN, and 7 to 8% in HSE06 and DD-PBE0, while HISS's scattered by 12%. For 24 of bare vacancies, the root mean square difference was 5% in HSE06 and DD-PBE0, 10% in r²SCAN and 14% in HISS.", "lab_check": "We found no measured barrier or rate that is known to be this defect's, so these values are unchecked. Models of films' anneals and transistors' drift that were built on like calculations have missed their tests against measurements.", "cell": {"atoms": "In12 Ga12 Zn48 O84", "side_Å": 12.49, "film's_density_g/cm³": 5.7}, "site": "cell 1, site 83 (Ga2Zn), an O that was chosen at random, apart from its cell's others", "charges": [{"charge": "0", "start": {"vacant_O_site_in_the_perfect_film": {"its_metals_(and_how_many_O_each_has)": "Ga at 1.85 Å (4 O), Ga at 1.85 Å (4 O), Zn at 1.92 Å (4 O)", "Bader_charge_e": -1.32, "electron's_potential_energy_over_the_mean_at_O_eV": -0.11}, "hydrogen_is": "two H on metals", "hydrogen": [{"nearest_O_Å": 2.524, "its_metals": "Ga at 1.61 Å (3 O), Zn at 2.04 Å (4 O), Zn at 2.21 Å (4 O)", "other_H_Å": 2.582, "Bader_charge_e": -0.46}, {"nearest_O_Å": 2.706, "its_metals": "Ga at 1.61 Å (3 O), Zn at 1.79 Å (4 O)", "other_H_Å": 2.582, "Bader_charge_e": -0.46}]}, "search": "121 relaxations at neighbouring places, 28 NEBs and 29 saddles", "ionising": "It can give electrons to the conduction band, as it becomes one H on metal and a hydroxyl. In r²SCAN the lowest such way found has its top 2.23 eV over the start. That is only an upper bound, and has no rate, since the band lies well over its true edge at this k-point.", "hops": [{"hop": "from two H on metals to one H on metal and a hydroxyl", "saddles_on_the_way": 2, "H_moves_Å": [0.13, 1.96], "film's_change": {"furthest_move": "O by 0.95 Å", "move_over_0.5_Å": "4 O, 1 In and 1 Zn", "bonds_broken": "1 In–O and 2 Zn–O", "bonds_made": "1 In–O"}, "saddle": {"its_unstable_mode_moves_most": "H", "hydrogen": [{"nearest_O_Å": 2.612, "its_metals": "Ga at 1.60 Å (3 O), Zn at 2.08 Å (3 O)", "other_H_Å": 2.469, "Bader_charge_e": -0.46}, {"nearest_O_Å": 1.34, "next_O_Å": 2.75, "between_those_O_Å": 3.66, "nearest_O's_metals": "Ga at 1.84 Å (4 O), Zn at 1.97 Å (4 O)", "its_metals": "Ga at 1.93 Å (3 O), Zn at 1.97 Å (3 O)", "other_H_Å": 2.469, "Bader_charge_e": 0.05}], "atoms_within_3.5_Å_of_the_moving_H_xyz": "H 0.00 0.00 0.00; O 0.19 -1.11 0.72; Ga 0.32 1.62 -1.00; Zn -1.86 -0.32 -0.58; Ga 1.18 -0.33 2.06; H -2.00 0.24 1.42; O 1.57 0.67 -2.16; O -1.18 -1.25 -2.16; Ga -1.33 1.62 1.89; O 2.59 0.40 1.09; Zn 0.59 -2.85 -0.11; In 2.76 -0.62 -0.76; O 0.33 1.24 2.65; Zn 0.67 -1.03 -2.74; O 1.67 -2.26 -1.60; O 1.48 2.92 -0.17", "imaginary_wavenumber_cm⁻¹": 1334}, "end": {"hydrogen_is": "one H on metal and a hydroxyl", "hydrogen": [{"nearest_O_Å": 2.604, "its_metals": "Ga at 1.60 Å (3 O)", "other_H_Å": 2.352, "Bader_charge_e": -0.46}, {"nearest_O_Å": 0.984, "next_O_Å": 2.86, "between_those_O_Å": 3.55, "nearest_O's_metals": "Ga at 1.89 Å (4 O), Zn at 2.04 Å (4 O)", "other_H_Å": 2.352, "Bader_charge_e": 0.51}], "trapped_electrons": {"of_the_highest_filled_level": "Ga with 3 O has 21% (and gains 0.76 e), Zn with 3 O has 15% (and gains 0.42 e)", "closest_of_those_metals": "Ga–Zn at 2.61 Å, against 3.26 in the perfect film"}}, "end_over_the_start_eV": {"r²SCAN": 0.97, "HSE06": 1.0, "DD-PBE0": 1.04, "HISS": 1.33, "HSE06, relaxed": 1.01}, "barrier_eV": {"r²SCAN": 1.57, "HSE06": 1.7, "DD-PBE0": 1.74, "HISS": 2.13, "HSE06, relaxed": 1.72}, "barrier's_range_across_methods": {"eV": 0.56, "percent_of_their_mean": 32}, "zero-point_change_eV": -0.12, "rates": {"100 °C": {"prefactor_THz": 590.0, "log10_of_the_rate_per_second": {"r²SCAN": -6.4, "HSE06": -8.1, "DD-PBE0": -8.8, "HISS": -14.0, "HSE06, relaxed": -8.4}, "range_in_decades": 7.5, "H's_rate_over_D's": 4.7}, "250 °C": {"prefactor_THz": 130.0, "log10_of_the_rate_per_second": {"r²SCAN": -1.0, "HSE06": -2.2, "DD-PBE0": -2.7, "HISS": -6.4, "HSE06, relaxed": -2.4}, "range_in_decades": 5.4, "H's_rate_over_D's": 2.4}, "400 °C": {"prefactor_THz": 72.0, "log10_of_the_rate_per_second": {"r²SCAN": 2.1, "HSE06": 1.2, "DD-PBE0": 0.8, "HISS": -2.1, "HSE06, relaxed": 1.0}, "range_in_decades": 4.2, "H's_rate_over_D's": 1.9}}}, {"hop": "H moves among the metals", "saddles_on_the_way": 2, "H_moves_Å": [1.53, 4.59], "film's_change": {"furthest_move": "Ga by 1.11 Å", "move_over_0.5_Å": "1 Ga, 6 O, 4 Zn and 1 In", "bonds_broken": "1 In–O and 4 Zn–O", "bonds_made": "1 In–O, 1 Ga–O and 3 Zn–O"}, "saddle": {"its_unstable_mode_moves_most": "H", "hydrogen": [{"nearest_O_Å": 2.603, "its_metals": "Ga at 1.64 Å (3 O), Zn at 1.66 Å (3 O)", "other_H_Å": 3.226, "Bader_charge_e": -0.45}, {"nearest_O_Å": 2.198, "its_metals": "In at 1.74 Å (4 O), Ga at 2.01 Å (4 O)", "other_H_Å": 3.226, "Bader_charge_e": -0.39}], "atoms_within_3.5_Å_of_the_moving_H_xyz": "H 0.00 0.00 0.00; In 0.95 -1.44 0.23; Ga -0.60 1.64 -0.99; O -0.32 0.26 -2.16; O -0.76 1.96 0.84; Zn 0.47 1.20 2.12; O 0.67 -0.72 2.29; Zn -1.05 -1.48 -1.98; O -0.35 -2.84 -0.77; O 2.45 -1.48 -1.20; H -3.00 -0.18 1.18; O 0.73 2.92 -1.47; Ga -0.96 -1.35 2.99; O 2.24 2.07 1.63", "imaginary_wavenumber_cm⁻¹": 291}, "end": {"hydrogen_is": "two H on metals", "hydrogen": [{"nearest_O_Å": 2.597, "its_metals": "Zn at 1.65 Å (3 O), Ga at 1.66 Å (3 O)", "other_H_Å": 5.253, "Bader_charge_e": -0.44}, {"nearest_O_Å": 2.701, "its_metals": "In at 1.81 Å (5 O)", "other_H_Å": 5.253, "Bader_charge_e": -0.42}]}, "end_over_the_start_eV": {"r²SCAN": 0.92, "HSE06": 0.96, "DD-PBE0": 0.97, "HISS": 1.12, "HSE06, relaxed": 0.98}, "barrier_eV": {"r²SCAN": 1.61, "HSE06": 1.62, "DD-PBE0": 1.65, "HISS": 1.81, "HSE06, relaxed": 1.65}, "barrier's_range_across_methods": {"eV": 0.2, "percent_of_their_mean": 12}, "zero-point_change_eV": -0.01, "other_saddles_that_slow_it": [{"over_r²SCAN's_highest_eV": {"r²SCAN": -0.04, "HSE06": -0.06, "DD-PBE0": -0.06, "HISS": -0.05}, "imaginary_wavenumber_cm⁻¹": 116, "zero-point_change_eV": -0.03, "prefactor_THz": {"100 °C": 0.28, "250 °C": 0.21, "400 °C": 0.18}}], "rates": {"100 °C": {"prefactor_THz": 1.4, "log10_of_the_rate_per_second": {"r²SCAN": -9.9, "HSE06": -10.1, "DD-PBE0": -10.3, "HISS": -12.6, "HSE06, relaxed": -10.3}, "range_in_decades": 2.7, "H's_rate_over_D's": 1.3}, "250 °C": {"prefactor_THz": 1.4, "log10_of_the_rate_per_second": {"r²SCAN": -3.9, "HSE06": -4.0, "DD-PBE0": -4.2, "HISS": -5.8, "HSE06, relaxed": -4.2}, "range_in_decades": 1.9, "H's_rate_over_D's": 1.2}, "400 °C": {"prefactor_THz": 1.3, "log10_of_the_rate_per_second": {"r²SCAN": -0.6, "HSE06": -0.6, "DD-PBE0": -0.8, "HISS": -2.0, "HSE06, relaxed": -0.8}, "range_in_decades": 1.5, "H's_rate_over_D's": 1.2}}, "notes": ["Its rates, and H's over D's (in r²SCAN), count the other saddle given too, while the barrier and the prefactor beside them are those of r²SCAN's highest alone. A height over it is from single points at both saddles, as the search left them, with spin tested only at a narrow gap. Relaxed HSE06 takes HSE06's."]}, {"hop": "from two H on metals to H₂", "saddles_on_the_way": 3, "H_moves_Å": [3.49, 2.48], "film's_change": {"furthest_move": "O by 1.45 Å", "move_over_0.5_Å": "5 O and 2 Ga", "bonds_broken": "1 Ga–O and 2 Zn–O", "bonds_made": "1 In–O and 4 Zn–O"}, "saddle": {"its_unstable_mode_moves_most": "H", "hydrogen": [{"nearest_O_Å": 2.403, "its_metals": "Ga at 1.68 Å (4 O)", "other_H_Å": 0.979, "Bader_charge_e": -0.31}, {"nearest_O_Å": 2.471, "its_metals": "Ga at 1.97 Å (3 O), Ga at 2.08 Å (3 O), Zn at 2.22 Å (4 O)", "other_H_Å": 0.979, "Bader_charge_e": -0.17}], "atoms_within_3.5_Å_of_the_moving_H_xyz": "H 0.00 0.00 0.00; H -0.60 0.78 0.04; Ga 1.75 -0.19 -0.87; Ga 0.27 0.01 2.06; Zn -0.31 -2.17 -0.37; Ga -2.19 0.89 -0.45; O -2.16 -1.02 -0.62; O 0.96 0.99 -2.12; O -1.46 -0.49 2.32; O 0.61 1.77 2.08; O 2.77 1.06 0.09; O -1.74 2.88 -0.11; O 1.49 -0.94 2.99", "imaginary_wavenumber_cm⁻¹": 599}, "end": {"hydrogen_is": "H₂", "hydrogen": [{"nearest_O_Å": 2.123, "its_metals": "Ga at 2.09 Å (4 O)", "other_H_Å": 0.752, "Bader_charge_e": -0.07}, {"nearest_O_Å": 1.913, "other_H_Å": 0.752, "Bader_charge_e": 0.03}], "trapped_electrons": {"of_the_highest_filled_level": "Zn with 4 O has 12% (and gains 0.36 e), Ga with 3 O has 11% (and gains 0.52 e), Ga with 3 O has 10% (and gains 0.46 e)", "closest_of_those_metals": "Zn–Ga at 2.74 Å, against 3.26 in the perfect film"}}, "end_over_the_start_eV": {"r²SCAN": 1.38, "HSE06": 1.41, "DD-PBE0": 1.43, "HISS": 1.55, "HSE06, relaxed": 1.43}, "barrier_eV": {"r²SCAN": 2.02, "HSE06": 2.12, "DD-PBE0": 2.16, "HISS": 2.36, "HSE06, relaxed": 2.14}, "barrier's_range_across_methods": {"eV": 0.34, "percent_of_their_mean": 16}, "zero-point_change_eV": -0.03, "rates": {"100 °C": {"prefactor_THz": 4.5, "log10_of_the_rate_per_second": {"r²SCAN": -14.6, "HSE06": -16.0, "DD-PBE0": -16.5, "HISS": -19.2, "HSE06, relaxed": -16.2}, "range_in_decades": 4.6, "H's_rate_over_D's": 1.8}, "250 °C": {"prefactor_THz": 3.3, "log10_of_the_rate_per_second": {"r²SCAN": -6.9, "HSE06": -7.9, "DD-PBE0": -8.3, "HISS": -10.2, "HSE06, relaxed": -8.1}, "range_in_decades": 3.3, "H's_rate_over_D's": 1.6}, "400 °C": {"prefactor_THz": 2.9, "log10_of_the_rate_per_second": {"r²SCAN": -2.6, "HSE06": -3.4, "DD-PBE0": -3.7, "HISS": -5.2, "HSE06, relaxed": -3.6}, "range_in_decades": 2.5, "H's_rate_over_D's": 1.5}}}]}], "note_on_the_runs": "A run of rough relaxations has up to four, with the time of all and the steps of the longest.", "run_times": ["rough r²SCAN relaxations of a search, in our DFT code, 32 runs (157 atoms): 260 to 738 s each on 8 vCPUs (AMD EPYC, Intel Xeon).", "rough r²SCAN bands, with their saddles and descents, in our DFT code, 28 runs (157 atoms): 131 to 3,771 s each on 8 vCPUs (AMD EPYC, Intel Xeon).", "r²SCAN saddle search and single point, in our DFT code, 4 runs (157 atoms): 298 to 338 s each on 8 vCPUs (AMD EPYC).", "single points in HSE06, DD-PBE0, HISS, with the search for lower states, in our DFT code, 6 runs (157 atoms): 35 to 57 s each on one H200.", "HSE06 saddle search and single point, in our DFT code, 3 runs (157 atoms): 24 to 31 s each on one H200.", "r²SCAN relaxation and single point, in our DFT code, 3 runs (157 atoms): 215 to 276 s each on 8 vCPUs (AMD EPYC).", "HSE06 relaxation and single point, in our DFT code, 3 runs (157 atoms): 23 to 29 s each on one H200.", "the whole cell's rough r²SCAN force constants, by finite differences, in our DFT code, 4 runs (157 atoms): 141 to 212 s each on one H200.", "the whole cell's rough r²SCAN force constants, by finite differences, in our DFT code (157 atoms): 173 s on one H100.", "single points in r²SCAN, HSE06, DD-PBE0, HISS, with the search for lower states, in our DFT code, 2 runs (157 atoms): 38 to 70 s each on one H100."]}